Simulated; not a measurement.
{"formula": "KAlPH", "space_group": "P6_3mc", "property": "effective masses", "method": {"name": "r²SCAN without spin–orbit coupling or phonons, as the bare bands' conductivity masses, averaged over each edge's carriers at 300 K", "program": "The DFT code and BoltzTraP2 26.3.1", "known_error": "In our tests against HSE06 with spin–orbit coupling, r²SCAN's mean masses were 8% off for the electrons of 12 semiconductors and 13% off for the holes of nine, which were mostly too light."}, "notes": ["A carrier's mass is the harmonic mean over directions.", "The distance to the next band is the least at one k-point, among the states within 0.1 eV of the edge.", "The remaining notes are on the crystal's structure and ground state.", "The gap in r²SCAN is typically 20 to 30% too narrow, by our tests."], "values": {"electron_mass_mₑ": 0.44, "electron_masses_by_direction_mₑ": {"in the ab plane": 0.34, "along c": 1.1}, "electron_density_of_states_mass_mₑ": 1.1, "effective_density_of_conduction_states_at_300_K_per_cm3": 2.8e+19, "conduction_bottom_at": "M", "distance_to_the_next_conduction_band_eV": 0.2, "hole_mass_mₑ": 1.0, "hole_masses_by_direction_mₑ": {"in the ab plane": 0.73, "along c": 3.7}, "hole_density_of_states_mass_mₑ": 3.4, "effective_density_of_valence_states_at_300_K_per_cm3": 1.6e+20, "valence_top_at": "Γ", "distance_to_the_next_valence_band_eV": 0.0}, "structure": {"cell": {"a": 3.94, "c": 12.064}, "sites": [["K", "2b", "1/3", "2/3", 0], ["Al", "2a", 0, 0, 0.2409], ["P", "2b", "1/3", "2/3", 0.3012], ["H", "2a", 0, 0, 0.1032]], "relaxed_in": "r²SCAN", "starting_structure": "a guess, made by putting other elements into another crystal's structure, and relaxing or resizing it with learned potentials"}, "ground_state": {"method": "r²SCAN", "program": "dft", "energy_above_hull_meV_per_atom": 0, "magnetic_order": "none"}, "notes_on_the_results": {"notes": ["Two bands meet at the valence top, to within 5 meV."]}, "run_times": {"this_property": ["r²SCAN single point with band energies, 3 runs (8 atoms, 72 k-points): from 7 s (bands at 25 k-points) to 15 s (bands at 147 k-points) on 4 vCPUs (Intel Xeon), summing to 31 s.", "r²SCAN single point with band energies, 3 runs (8 atoms, 72 k-points): from 7 s (bands at 233 k-points) to 7 s (bands at 320 k-points) on 16 vCPUs (Intel Xeon), summing to 21 s.", "BoltzTraP2, band interpolation and Boltzmann transport (8 atoms, 7 bands, 413 irreducible k-points): 39 s on 4 vCPUs (AMD EPYC).", "Together these used 10 vCPU-minutes."]}}